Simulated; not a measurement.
{"formula": "Zr2Ru5B4", "space_group": "Pbam", "property": "orbital make-up of the electronic states", "method": {"name": "r²SCAN, with Löwdin's projections of the states", "program": "our DFT code", "known_error": "In our tests on 61 crystals, our DFT code and VASP agreed within 0.05 eV on a centre and 1 point on a share nine times in ten, but another choice of orbitals often changes a share by 10 to 60% of itself, and typically moves a centre by 0.1 eV, or by 0.3 for an early metal's d and 0.7 for a metal's p."}, "notes": ["Our DFT code projects the states on free atoms' orbitals, made orthogonal by Löwdin's method, and our own script averages over energy, so counts and shares are approximate.", "A shell's centre is the mean energy of the middle 80% of its filled states, over all its element's atoms, and its marks are the means around their 10% and 90% points. Its count includes its share of the bonds, so a formally empty shell has one too.", "Energies are from the Fermi level, and states are counted down to −12 eV, or −17 for Zr 4d and B 2p. A shell may have gaps between its marks, so its centre is a mean and needn't be a level. Weight in a distant band can pull a mark far out, and the centre too.", "Densities of states are of both spins, and are converged to about 5%, except beside narrow peaks and in dips. Those at the Fermi level are averaged over about 0.1 eV, so beside a steep edge they take in its tail.", "The rest of the states lies in shells that aren't named, such as most elements' outer s, or in no orbital, as between the atoms. Most metals' empty p shells aren't projected on, so their neighbours' counts and shares take in part of that weight."], "structure": {"cell": {"a": 8.848, "b": 9.87, "c": 2.995}, "sites": [["Zr", "4g", 0.1672, 0.1809, 0], ["Ru", "2b", 0, 0, 0.5], ["Ru", "4h", 0.0844, 0.7333, 0.5], ["Ru", "4h", 0.1804, 0.4447, 0.5], ["B", "4g", 0.0304, 0.5839, 0], ["B", "4g", 0.1428, 0.8976, 0]], "relaxed_in": "r²SCAN", "starting_structure": "a guess, made by putting other elements into another crystal's structure, and relaxing or resizing it with learned potentials"}, "values": {"filled_shells": {"Zr 4d": {"electrons_per_atom": 2.9, "centre_eV": -3.38, "lower_mark_eV": -6.6, "upper_mark_eV": -0.8}, "Ru 4d": {"electrons_per_atom": 7.2, "centre_eV": -3.52, "lower_mark_eV": -6.4, "upper_mark_eV": -1.3}, "B 2p": {"electrons_per_atom": 2.4, "centre_eV": -4.8, "lower_mark_eV": -7.5, "upper_mark_eV": -2.1}}, "states_at_the_fermi_level_per_eV_per_atom": 0.36, "mean_states_per_eV_per_atom_in_ranges_from_the_fermi_level": {"−1.5 to 0 eV": 0.37, "−0.3 to 0 eV": 0.35, "0 to 0.3 eV": 0.5, "0 to 1.5 eV": 0.58}, "shares_at_the_fermi_level_percent": {"Ru 4d": 59, "Zr 4d": 20, "B 2p": 15, "the rest": 6}, "states_at_the_fermi_level_per_eV_per_atom_of_its_element": {"Zr 4d": 0.39, "Ru 4d": 0.47, "B 2p": 0.15}}, "ground_state": {"method": "r²SCAN", "program": "our DFT code", "energy_above_hull_meV_per_atom": 0, "magnetic_order": "none"}, "notes_on_the_results": {"notes": ["Within 1.5 eV of the Fermi level the density of states, per eV and atom and averaged over about 0.1 eV, is highest (0.71) at +0.70 eV. Within 1.5 eV of the Fermi level it is lowest (0.17) at −0.70 eV."]}, "run_times": {"this_property": ["Our DFT code, r²SCAN single point with density of states (22 atoms, 192 k-points, 1,232-point k-mesh for the density of states): 55 s on 16 vCPUs (AMD EPYC)."]}}